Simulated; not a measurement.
{"material": "I4₁/amd MoB(001) on I4₁/amd ZrSiO₄(110)", "family": "metals on semiconductors and insulators", "design": {"substrate": "ZrSiO4", "film": "MoB", "fit": 1}, "method": "One abrupt interface between two stoichiometric slabs in vacuum, at 0 K, with the film strained to the substrate. Indices are on the axes of each space group's standard setting. Each crystal was relaxed beforehand in r²SCAN+rVV10 in VASP. The learned potential PET-MAD ranked its faces and endings, and with D3 chose the arrangement, and but for magnetic metals and some other magnets set the film's thinning and inner displacements and each slab's far face, which DFT holds as they are. r²SCAN+rVV10 in our DFT code (PAW, 480 eV, dipole correction) relaxed up to 6 Å on each side of the interface, and the same atoms of each slab alone, for up to three pairs of endings. The values are those of the pair with the highest work of separation less the cost of its two cuts, which is the potential's less what the bare slabs gain in DFT. Band edges are those of the unstrained bulk crystals in HSE06, plus any spin–orbit shift from r²SCAN in VASP, lined up by the atoms' potentials in each slab's middle, and followed to the interface along any field there.", "check_against_measurements": {"summary": "The barriers were compared with published measurements on 249 pairs, whatever face was measured and with a pair's two barriers related by its measured gap, and were 0.45 eV off for electrons and 0.53 for holes (root mean square), with the largest misses on wide gaps. Their differences between two substrates under one metal beat predicting none, though for electrons only narrowly without the gaps of over 5 eV, but those between two metals on one substrate didn't: they were 0.44 eV off against 0.38, though 70% of those measured at 0.2 eV or more had the right sign. The works were compared with those of 62 pairs, mostly from liquid drops on ceramics or glass and then raised by 28% (the median by which the solid metals' calculated surface energies exceed their liquids' measured surface tensions), and were 0.76 J/m² too high on average, most of all on nitrides, SiC and diamond, and their differences were worse than predicting none (1.04 against 0.54 J/m²). The dipole is unchecked. Where two metals' barriers were calculated to differ by 0.65 eV or more, the measured difference was typically a third of that, so a ranking of metals is the calculation's, and may not hold in real contacts. The 25 electron barriers that were calculated at 0.6 eV or less, with 1.5 eV or more for holes, were 0.5 eV too low on average. About a fifth of the library was added after this comparison: most of its magnets, ordered alloys and semimetals, every crystal of over 24 atoms, and those with Pr, Nd or a noble gas. Eleven electron barriers with those metals, seven of them Cr's, were then 0.77 eV off, or 0.43 without Cr on BN, which was 2.2 eV too low. Three more were stopped unfinished.", "properties": {"electron barrier": {"bar": "missed, with an error in a change of substrate of 0.63 eV, against a bar of 0.40 and 1.31 for predicting no change", "least_change_taken_as_resolved": "0.65 eV"}, "hole barrier": {"bar": "missed, with an error in a change of substrate of 0.80 eV, against a bar of 0.40 and 1.71 for predicting no change", "least_change_taken_as_resolved": "0.8 eV"}}, "failed": {"a barrier's change between two metals on one substrate": "an error of 0.44 eV, against a bar of 0.40 and 0.38 for predicting no change", "work of separation": "an error in a change of 1.04 J/m², against a bar of 0.45 and 0.54 for predicting no change"}}, "known_limit": "Against measurements of liquid metals on crystals with a gap, this method's works of separation did worse than predicting no change. They are those of ideal, clean faces, and can be many times the measured ones, above all on diamond, SiC and nitrides.", "warnings": ["Nothing tests how far the two crystals would react in time, or whether this interface could be grown. Other faces, endings or oxygen contents can give very different values."], "substrate": {"formula": "ZrSiO4", "space_group": "I4_1/amd", "lattice_lengths_A": [6.605, 6.605, 5.99], "face": "(110)", "cells_in_the_ending": 1, "outer_planes_before_relaxing": "O₂, ZrSi at 0.9 Å, O₂ at 1.7 Å, O₂ at 2.3 Å", "on_the_relaxed_bare_face": "each element's outermost atom lies at a depth of 0.0 Å for O, 0.8 Å for Si and 1.0 Å for Zr", "hse06_gap_eV": 6.49, "r2scan_rvv10_gap_without_spin_orbit_coupling_eV": 5.27, "spin_orbit_coupling_included": true, "bare_ionisation_energy_eV": 9.27, "bare_electron_affinity_eV": 2.78}, "film": {"formula": "MoB", "space_group": "I4_1/amd", "lattice_lengths_A": [3.115, 3.115, 16.951], "face": "(001)", "cells_in_the_ending": 1, "outer_planes_before_relaxing": "B, Mo at 0.7 Å, Mo at 2.5 Å", "on_the_relaxed_bare_face": "each element's outermost atom lies at a depth of 0.0 Å for B and 0.4 Å for Mo", "note": "The lattice lengths are the unstrained crystal's, and the bare levels the strained film's.", "bare_work_function_eV": 4.73}, "fit": "6 cells of MoB(001) on 2 of ZrSiO₄(110), with [010] along [001], in 56.0 Å² and 168 atoms; the film is strained by +0.0% and −3.9% in the plane and +1.9% along its normal", "values": {"electron_barrier_eV": 1.88, "hole_barrier_eV": 4.61, "work_of_separation_J_per_m2": 1.02, "shortest_distance_across_A": 2.22, "interface_dipole_eV": 0.07}, "standard_errors": {}, "definitions": {"electron_barrier_eV": "The substrate's conduction edge less the Fermi level.", "hole_barrier_eV": "The Fermi level less the substrate's valence edge.", "work_of_separation_J_per_m2": "The energy to part the interface into two relaxed slabs, with the film still strained.", "shortest_distance_across_A": "The shortest distance between an atom of the substrate and one of the film.", "interface_dipole_eV": "How far joining raises the film's levels against the substrate's, from where a common vacuum level puts them."}, "search": ["the learned potential PET-MAD, with D3's dispersion, relaxed 32 placings, and has a work of separation of 1.14 J/m² for this one", "ZrSiO₄ ends, before relaxing and in one cell of its face, in O₂, ZrSi at 0.9 Å, O₂ at 1.7 Å, O₂ at 2.3 Å", "MoB ends, before relaxing and in one cell of its face, in B, Mo at 0.7 Å, Mo at 2.5 Å"], "other_endings": [], "bonding": "shortest distance across 2.22 Å (Mo–O, the film's atom first); contacts within 1.17 times their covalent radii and 0.7 Å of both atoms' shortest: Mo–O 7.1 per nm² at 2.22–2.30 Å, B–Zr 1.8 per nm² at 2.64 Å", "structure": {"cell_A": [[3.233, 5.042, 0.0], [-7.864, 5.042, 0.0], [0.0, 0.0, 44.8]], "symbols": "O O Zr Si O O O O Zr Si O O O O Zr Si O O O O Zr Si O O O O Zr Si O O O O Zr Si O O O O Zr Si O O O O Zr Si O O O O Zr Si O O O O Zr Si O O O O Zr Si O O O O Zr Si O O O O Zr Si O O O O Zr Si O O O O Zr Si O O O O Zr Si O O B Mo Mo B B Mo Mo B B Mo Mo B B Mo Mo B B Mo Mo B B Mo Mo B B Mo Mo B B Mo Mo B B Mo Mo B B Mo Mo B B Mo Mo B B Mo Mo B B Mo Mo B B Mo Mo B B Mo Mo B B Mo Mo B B Mo Mo B B Mo Mo B", "substrate_atoms": 96, "positions_from_the_learned_potential_A": [[-3.67, 6.14, 6.77], [-0.95, 3.94, 6.76], [0.46, 5.04, 7.8], [-1.16, 2.52, 7.56], [-4.83, 7.28, 8.5], [0.18, 2.82, 8.52], [-6.54, 5.46, 9.2], [1.9, 4.63, 9.21], [1.62, 2.52, 10.03], [-2.32, 5.04, 10.06], [-0.14, 1.36, 10.92], [-4.49, 8.72, 10.91], [0.6, 3.68, 11.51], [-5.23, 6.41, 11.51], [-1.16, 2.52, 12.38], [0.46, 5.04, 12.38], [-0.85, 4.6, 13.24], [-3.79, 5.48, 13.24], [-4.94, 8.0, 13.85], [0.31, 2.08, 13.85], [-2.32, 5.04, 14.71], [1.62, 2.52, 14.71], [1.47, 3.89, 15.58], [-6.1, 6.2, 15.58], [-3.33, 6.2, 16.19], [-1.3, 3.89, 16.19], [-5.09, 5.04, 17.05], [-1.16, 2.52, 17.05], [-4.78, 7.12, 17.91], [0.15, 2.96, 17.91], [-6.56, 5.48, 18.52], [1.93, 4.6, 18.52], [1.62, 2.52, 19.39], [-2.32, 5.04, 19.39], [-0.15, 1.36, 20.27], [-4.48, 8.73, 20.27], [0.59, 3.7, 20.87], [-5.22, 6.39, 20.87], [-1.18, 2.54, 21.71], [0.44, 5.05, 21.74], [-0.88, 4.6, 22.58], [-3.75, 5.48, 22.59], [-4.92, 7.91, 23.17], [0.29, 2.17, 23.16], [3.23, 5.04, 24.0], [1.62, 2.52, 24.04], [1.77, 3.87, 24.93], [-6.41, 6.21, 24.94], [-1.35, 1.09, 6.77], [-3.26, 8.98, 6.76], [-5.09, 5.04, 7.8], [-3.47, 7.56, 7.56], [-2.51, 2.24, 8.5], [-2.13, 7.86, 8.52], [-0.99, 5.46, 9.2], [-3.65, 4.63, 9.21], [-3.93, 2.52, 10.03], [3.23, 5.04, 10.06], [-2.45, 6.4, 10.92], [-2.18, 3.68, 10.91], [-4.95, 3.68, 11.51], [0.32, 6.41, 11.51], [-3.47, 7.56, 12.38], [-5.09, 5.04, 12.38], [-6.39, 4.6, 13.24], [1.76, 5.48, 13.24], [-2.63, 2.96, 13.85], [-2.0, 7.12, 13.85], [-4.63, 10.08, 14.71], [-0.7, 7.56, 14.71], [-4.08, 3.89, 15.58], [-0.55, 6.2, 15.58], [-1.01, 1.15, 16.19], [-3.62, 8.93, 16.19], [0.46, 5.04, 17.05], [-3.47, 7.56, 17.05], [-2.46, 2.08, 17.91], [-2.17, 8.0, 17.91], [-1.01, 5.48, 18.52], [-3.62, 4.6, 18.52], [-0.7, 7.56, 19.39], [-4.63, 10.08, 19.39], [-2.45, 6.4, 20.26], [-2.18, 3.68, 20.27], [-4.93, 3.65, 20.91], [0.3, 6.43, 20.91], [-3.45, 7.54, 21.71], [-5.07, 5.04, 21.74], [-6.38, 4.61, 22.63], [1.74, 5.47, 22.63], [-2.58, 2.95, 23.31], [-2.04, 7.13, 23.31], [-2.32, 5.04, 24.07], [-0.7, 7.56, 24.16], [-4.13, 4.02, 24.82], [-0.51, 6.07, 24.82], [-6.55, 4.21, 38.04], [-4.43, 4.63, 37.72], [-6.55, 4.2, 35.78], [-4.43, 4.62, 35.12], [-5.24, 3.36, 34.07], [-3.12, 3.78, 33.34], [-5.25, 3.37, 31.53], [-3.11, 3.8, 30.82], [-2.83, 7.15, 29.75], [-3.93, 2.53, 29.12], [-2.84, 7.14, 27.2], [-3.93, 2.53, 27.01], [-3.93, 2.53, 38.04], [-1.81, 2.95, 37.72], [-3.93, 2.52, 35.78], [-1.81, 2.94, 35.12], [-2.62, 1.68, 34.07], [-0.5, 2.1, 33.34], [-2.61, 1.68, 31.53], [-0.51, 2.09, 30.8], [-0.19, 5.46, 29.79], [1.92, 5.87, 29.01], [-0.22, 5.53, 26.96], [-1.31, 0.92, 26.72], [-1.31, 0.85, 38.04], [0.81, 1.27, 37.72], [-1.31, 0.84, 35.78], [0.81, 1.26, 35.12], [0.0, 0.0, 34.07], [-5.74, 5.47, 33.34], [0.0, 0.0, 31.53], [-5.75, 5.46, 30.81], [-5.43, 8.84, 29.78], [-6.56, 4.23, 29.02], [2.37, 3.82, 27.02], [-3.33, 9.18, 26.72], [-4.94, 6.73, 38.04], [-2.82, 7.15, 37.72], [-4.94, 6.73, 35.78], [-2.82, 7.15, 35.12], [-3.63, 5.88, 34.07], [-1.51, 6.31, 33.34], [-3.63, 5.89, 31.53], [-1.52, 6.29, 30.82], [-4.44, 4.63, 29.79], [-2.32, 5.05, 29.03], [-4.42, 4.57, 26.97], [-2.32, 5.05, 26.71], [-2.31, 5.05, 38.04], [-0.2, 5.47, 37.72], [-2.31, 5.04, 35.78], [-0.2, 5.47, 35.12], [-1.0, 4.2, 34.07], [1.11, 4.63, 33.34], [-1.0, 4.2, 31.53], [1.12, 4.63, 30.81], [-1.8, 2.94, 29.74], [0.33, 3.36, 29.09], [-1.79, 2.96, 27.2], [0.27, 3.36, 26.95], [0.31, 3.37, 38.04], [2.43, 3.79, 37.72], [0.31, 3.36, 35.78], [2.42, 3.78, 35.12], [1.62, 2.52, 34.07], [-4.13, 7.99, 33.34], [1.62, 2.52, 31.54], [-4.12, 8.0, 30.8], [0.79, 1.26, 29.78], [-4.96, 6.73, 29.09], [-7.0, 6.28, 27.03], [-4.9, 6.74, 26.95]], "relaxed_positions_A": [[-3.67, 6.14, 6.77], [-0.95, 3.94, 6.76], [0.46, 5.04, 7.8], [-1.16, 2.52, 7.56], [-4.83, 7.28, 8.5], [0.18, 2.82, 8.52], [-6.54, 5.46, 9.2], [1.9, 4.63, 9.21], [1.62, 2.52, 10.03], [-2.32, 5.04, 10.06], [-0.14, 1.36, 10.92], [-4.49, 8.72, 10.91], [0.6, 3.68, 11.51], [-5.23, 6.41, 11.51], [-1.16, 2.52, 12.38], [0.46, 5.04, 12.38], [-0.85, 4.6, 13.24], [-3.79, 5.48, 13.24], [-4.94, 8.0, 13.85], [0.31, 2.08, 13.85], [-2.32, 5.04, 14.71], [1.62, 2.52, 14.71], [1.47, 3.89, 15.58], [-6.1, 6.2, 15.58], [-3.33, 6.2, 16.19], [-1.3, 3.89, 16.19], [-5.09, 5.04, 17.05], [-1.16, 2.52, 17.05], [-4.78, 7.12, 17.91], [0.15, 2.96, 17.91], [-6.56, 5.48, 18.52], [1.93, 4.6, 18.52], [1.62, 2.52, 19.39], [-2.32, 5.04, 19.39], [-0.15, 1.37, 20.25], [-4.48, 8.72, 20.25], [0.6, 3.7, 20.84], [-5.23, 6.39, 20.84], [-1.18, 2.54, 21.72], [0.44, 5.04, 21.73], [-0.88, 4.6, 22.56], [-3.75, 5.49, 22.56], [-4.92, 7.9, 23.15], [0.29, 2.19, 23.15], [3.23, 5.04, 24.0], [1.62, 2.52, 24.03], [1.79, 3.87, 24.92], [-6.42, 6.21, 24.92], [-1.35, 1.09, 6.77], [-3.26, 8.98, 6.76], [-5.09, 5.04, 7.8], [-3.47, 7.56, 7.56], [-2.51, 2.24, 8.5], [-2.13, 7.86, 8.52], [-0.99, 5.46, 9.2], [-3.65, 4.63, 9.21], [-3.93, 2.52, 10.03], [3.23, 5.04, 10.06], [-2.45, 6.4, 10.92], [-2.18, 3.68, 10.91], [-4.95, 3.68, 11.51], [0.32, 6.41, 11.51], [-3.47, 7.56, 12.38], [-5.09, 5.04, 12.38], [-6.39, 4.6, 13.24], [1.76, 5.48, 13.24], [-2.63, 2.96, 13.85], [-2.0, 7.12, 13.85], [-4.63, 10.08, 14.71], [-0.7, 7.56, 14.71], [-4.08, 3.89, 15.58], [-0.55, 6.2, 15.58], [-1.01, 1.15, 16.19], [-3.62, 8.93, 16.19], [0.46, 5.04, 17.05], [-3.47, 7.56, 17.05], [-2.46, 2.08, 17.91], [-2.17, 8.0, 17.91], [-1.01, 5.48, 18.52], [-3.62, 4.6, 18.52], [-0.7, 7.56, 19.39], [-4.63, 10.08, 19.39], [-2.45, 6.41, 20.24], [-2.18, 3.68, 20.24], [-4.93, 3.66, 20.89], [0.29, 6.43, 20.89], [-3.45, 7.55, 21.72], [-5.07, 5.04, 21.73], [-6.39, 4.61, 22.6], [1.75, 5.47, 22.6], [-2.58, 2.94, 23.29], [-2.05, 7.14, 23.3], [-2.32, 5.04, 24.07], [-0.7, 7.56, 24.15], [-4.11, 4.02, 24.81], [-0.52, 6.07, 24.81], [-6.55, 4.21, 38.01], [-4.44, 4.63, 37.69], [-6.55, 4.2, 35.75], [-4.44, 4.62, 35.09], [-5.24, 3.36, 34.03], [-3.13, 3.78, 33.31], [-5.25, 3.37, 31.52], [-3.12, 3.8, 30.79], [-2.83, 7.15, 29.72], [-3.93, 2.52, 29.1], [-2.85, 7.13, 27.2], [-3.93, 2.52, 26.98], [-3.93, 2.53, 38.01], [-1.81, 2.95, 37.69], [-3.93, 2.52, 35.75], [-1.81, 2.94, 35.09], [-2.62, 1.68, 34.03], [-0.5, 2.1, 33.31], [-2.62, 1.68, 31.52], [-0.51, 2.1, 30.77], [-0.19, 5.46, 29.74], [1.93, 5.87, 29.01], [-0.22, 5.53, 27.03], [-1.31, 0.9, 26.71], [-1.31, 0.85, 38.01], [0.81, 1.27, 37.69], [-1.31, 0.84, 35.75], [0.81, 1.26, 35.09], [-0.0, 0.0, 34.03], [-5.75, 5.46, 33.31], [-0.0, 0.0, 31.52], [-5.75, 5.46, 30.78], [-5.43, 8.83, 29.74], [-6.57, 4.22, 29.01], [2.38, 3.81, 27.05], [-3.32, 9.18, 26.71], [-4.94, 6.73, 38.01], [-2.82, 7.15, 37.69], [-4.94, 6.72, 35.75], [-2.82, 7.14, 35.09], [-3.63, 5.88, 34.03], [-1.51, 6.3, 33.31], [-3.63, 5.89, 31.52], [-1.52, 6.29, 30.79], [-4.44, 4.63, 29.74], [-2.32, 5.04, 29.02], [-4.42, 4.56, 27.03], [-2.32, 5.04, 26.71], [-2.32, 5.05, 38.01], [-0.2, 5.47, 37.69], [-2.32, 5.04, 35.75], [-0.2, 5.46, 35.09], [-1.01, 4.2, 34.03], [1.11, 4.62, 33.31], [-1.0, 4.2, 31.52], [1.12, 4.63, 30.78], [-1.8, 2.94, 29.72], [0.32, 3.36, 29.06], [-1.78, 2.96, 27.2], [0.28, 3.38, 26.86], [0.31, 3.37, 38.01], [2.42, 3.79, 37.69], [0.31, 3.36, 35.75], [2.42, 3.78, 35.09], [1.61, 2.52, 34.03], [-4.13, 7.99, 33.31], [1.61, 2.52, 31.52], [-4.13, 7.99, 30.77], [0.8, 1.26, 29.74], [-4.96, 6.73, 29.06], [-7.01, 6.28, 27.05], [-4.91, 6.71, 26.86]], "largest_force_eV_per_A": 0.07}, "run_times": ["structure search with the learned potential PET-MAD and D3 (168 atoms): 372 s on 16 vCPUs (AMD EPYC).", "r²SCAN+rVV10 potentials and edges of a bulk crystal in our DFT code (12 atoms): 5 s on 16 vCPUs (AMD EPYC).", "HSE06 band edges of a bulk crystal in our DFT code (12 atoms): 9 s on 16 vCPUs (AMD EPYC).", "r²SCAN+rVV10 relaxation of a slab in our DFT code, 3 runs (72 to 168 atoms): 56 to 611 s each on 16 vCPUs (AMD EPYC).", "r²SCAN+rVV10 single point of a slab in our DFT code, 3 runs (72 to 168 atoms): 46 to 309 s each on 16 vCPUs (AMD EPYC)."]}